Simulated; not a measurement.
{"material": "Im-3m Na(100) on P4/nmm AcOCl(001)", "family": "metals on semiconductors and insulators", "design": {"substrate": "AcOCl", "film": "Na", "fit": 1}, "method": "One abrupt interface between two stoichiometric slabs in vacuum, at 0 K, with the film strained to the substrate. Indices are on the axes of each space group's standard setting. Each crystal was relaxed beforehand in r²SCAN+rVV10 in VASP. The learned potential PET-MAD ranked its faces and endings, and with D3 chose the arrangement, and but for magnetic metals and some other magnets set the film's thinning and inner displacements and each slab's far face, which DFT holds as they are. r²SCAN+rVV10 in our DFT code (PAW, 480 eV, dipole correction) relaxed up to 6 Å on each side of the interface, and the same atoms of each slab alone, for up to three pairs of endings. The values are those of the pair with the highest work of separation less the cost of its two cuts, which is the potential's less what the bare slabs gain in DFT. Band edges are those of the unstrained bulk crystals in HSE06, plus any spin–orbit shift from r²SCAN in VASP, lined up by the atoms' potentials in each slab's middle, and followed to the interface along any field there.", "check_against_measurements": {"summary": "The barriers were compared with published measurements on 249 pairs, whatever face was measured and with a pair's two barriers related by its measured gap, and were 0.45 eV off for electrons and 0.53 for holes (root mean square), with the largest misses on wide gaps. Their differences between two substrates under one metal beat predicting none, though for electrons only narrowly without the gaps of over 5 eV, but those between two metals on one substrate didn't: they were 0.44 eV off against 0.38, though 70% of those measured at 0.2 eV or more had the right sign. The works were compared with those of 62 pairs, mostly from liquid drops on ceramics or glass and then raised by 28% (the median by which the solid metals' calculated surface energies exceed their liquids' measured surface tensions), and were 0.76 J/m² too high on average, most of all on nitrides, SiC and diamond, and their differences were worse than predicting none (1.04 against 0.54 J/m²). The dipole is unchecked. Where two metals' barriers were calculated to differ by 0.65 eV or more, the measured difference was typically a third of that, so a ranking of metals is the calculation's, and may not hold in real contacts. The 25 electron barriers that were calculated at 0.6 eV or less, with 1.5 eV or more for holes, were 0.5 eV too low on average. About a fifth of the library was added after this comparison: most of its magnets, ordered alloys and semimetals, every crystal of over 24 atoms, and those with Pr, Nd or a noble gas. Eleven electron barriers with those metals, seven of them Cr's, were then 0.77 eV off, or 0.43 without Cr on BN, which was 2.2 eV too low. Three more were stopped unfinished.", "properties": {"electron barrier": {"bar": "missed, with an error in a change of substrate of 0.63 eV, against a bar of 0.40 and 1.31 for predicting no change", "least_change_taken_as_resolved": "0.65 eV"}, "hole barrier": {"bar": "missed, with an error in a change of substrate of 0.80 eV, against a bar of 0.40 and 1.71 for predicting no change", "least_change_taken_as_resolved": "0.8 eV"}}, "failed": {"a barrier's change between two metals on one substrate": "an error of 0.44 eV, against a bar of 0.40 and 0.38 for predicting no change", "work of separation": "an error in a change of 1.04 J/m², against a bar of 0.45 and 0.54 for predicting no change"}}, "known_limit": "Against measurements of liquid metals on crystals with a gap, this method's works of separation did worse than predicting no change. They are those of ideal, clean faces, and can be many times the measured ones, above all on diamond, SiC and nitrides.", "warnings": ["Nothing tests how far the two crystals would react in time, or whether this interface could be grown. Other faces, endings or oxygen contents can give very different values."], "caution": "Some of these results are doubtful; see the notes after them.", "substrate": {"formula": "AcOCl", "space_group": "P4/nmm", "lattice_lengths_A": [4.239, 4.239, 7.088], "face": "(001)", "cells_in_the_ending": 1, "outer_planes_before_relaxing": "Cl, Ac at 1.3 Å, O₂ at 2.6 Å", "on_the_relaxed_bare_face": "each element's outermost atom lies at a depth of 0.0 Å for Cl, 1.4 Å for Ac and 2.7 Å for O", "hse06_gap_eV": 5.69, "r2scan_rvv10_gap_without_spin_orbit_coupling_eV": 4.69, "spin_orbit_coupling_included": true, "bare_ionisation_energy_eV": 7.67, "bare_electron_affinity_eV": 1.98}, "film": {"formula": "Na", "space_group": "Im-3m", "lattice_lengths_A": [4.183, 4.183, 4.183], "face": "(100)", "cells_in_the_ending": 1, "outer_planes_before_relaxing": "Na, Na at 2.1 Å", "note": "The lattice lengths are the unstrained crystal's, and the bare levels the strained film's.", "bare_work_function_eV": 2.69}, "fit": "1 cell of Na(100) on 1 of AcOCl(001), with [010] along [100], in 18.0 Å² and 24 atoms; the film is strained by +1.3% and +1.3% in the plane and −1.2% along its normal", "values": {"electron_barrier_eV": 0.43, "hole_barrier_eV": 5.26, "work_of_separation_J_per_m2": 0.25, "shortest_distance_across_A": 2.8, "interface_dipole_eV": 0.29}, "standard_errors": {}, "definitions": {"electron_barrier_eV": "The substrate's conduction edge less the Fermi level.", "hole_barrier_eV": "The Fermi level less the substrate's valence edge.", "work_of_separation_J_per_m2": "The energy to part the interface into two relaxed slabs, with the film still strained.", "shortest_distance_across_A": "The shortest distance between an atom of the substrate and one of the film.", "interface_dipole_eV": "How far joining raises the film's levels against the substrate's, from where a common vacuum level puts them."}, "search": ["the learned potential PET-MAD, with D3's dispersion, relaxed 32 placings, and has a work of separation of 0.38 J/m² for this one", "AcOCl ends, before relaxing and in one cell of its face, in Cl, Ac at 1.3 Å, O₂ at 2.6 Å"], "other_endings": [], "bonding": "shortest distance across 2.80 Å (Na–Cl, the film's atom first); contacts within 1.17 times their covalent radii and 0.7 Å of both atoms' shortest: Na–Cl 5.6 per nm² at 2.80 Å", "structure": {"cell_A": [[4.239, 0.0, 0.0], [0.0, 4.239, 0.0], [0.0, 0.0, 46.08]], "symbols": "Cl Ac O O Ac Cl Cl Ac O O Ac Cl Cl Ac O O Ac Cl Na Na Na Na Na Na", "substrate_atoms": 18, "positions_from_the_learned_potential_A": [[2.11, 0.01, 7.05], [0.0, 2.12, 8.41], [0.01, 0.0, 9.67], [2.12, 2.12, 9.67], [2.12, 0.0, 10.93], [0.0, 2.12, 12.23], [2.12, 0.0, 14.1], [0.0, 2.12, 15.44], [0.0, 0.0, 16.71], [2.12, 2.12, 16.71], [2.12, 0.0, 17.98], [0.0, 2.12, 19.32], [2.12, 0.0, 21.19], [0.0, 2.12, 22.51], [0.01, 0.0, 23.75], [2.12, 2.12, 23.75], [2.12, 0.0, 25.03], [0.0, 2.12, 26.26], [2.09, 4.16, 39.03], [4.21, 2.04, 36.96], [2.1, 4.18, 34.91], [4.23, 2.06, 32.86], [2.11, 4.18, 30.84], [4.24, 2.06, 28.9]], "relaxed_positions_A": [[2.11, 0.01, 7.05], [0.0, 2.12, 8.41], [0.01, 0.0, 9.67], [2.12, 2.12, 9.67], [2.12, 0.0, 10.93], [0.0, 2.12, 12.23], [2.12, 0.0, 14.1], [0.0, 2.12, 15.44], [0.0, 0.0, 16.71], [2.12, 2.12, 16.71], [2.12, 0.0, 17.98], [0.0, 2.12, 19.32], [2.12, 0.0, 21.19], [0.0, 2.12, 22.53], [-0.0, -0.0, 23.8], [2.12, 2.12, 23.8], [2.12, -0.0, 25.07], [0.0, 2.12, 26.41], [2.11, 4.21, 39.96], [4.23, 2.09, 37.9], [2.12, 4.22, 35.84], [4.24, 2.11, 33.52], [2.12, 4.23, 31.28], [4.24, 2.11, 29.2]], "largest_force_eV_per_A": 0.023}, "notes_on_the_results": {"warnings": ["In the joined cell, through much of the slab of Na, some distances between neighbours have changed by about 0.3 Å beyond any strain, so it may no longer have the structure that is named."]}, "run_times": ["structure search with the learned potential PET-MAD and D3 (24 atoms): 94 s on 16 vCPUs (AMD EPYC).", "r²SCAN+rVV10 potentials and edges of a bulk crystal in our DFT code (6 atoms): 10 s on 16 vCPUs (AMD EPYC).", "HSE06 band edges of a bulk crystal in our DFT code (6 atoms): 66 s on 16 vCPUs (AMD EPYC).", "r²SCAN+rVV10 relaxation of a slab in our DFT code, 2 runs (18 to 24 atoms): 49 to 165 s each on 16 vCPUs (AMD EPYC, Intel Xeon).", "r²SCAN+rVV10 single point of a slab in our DFT code, 2 runs (18 to 24 atoms): 46 to 67 s each on 16 vCPUs (AMD EPYC, Intel Xeon).", "r²SCAN+rVV10 relaxation of a slab in our DFT code (6 atoms): 50 s on 16 vCPUs (Intel Xeon).", "r²SCAN+rVV10 single point of a slab in our DFT code (6 atoms): 5 s on 16 vCPUs (AMD EPYC)."]}